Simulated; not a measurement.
{"formula": "Ca4PdAg", "space_group": "C2/c", "property": "Bader charges", "method": {"name": "r²SCAN, with Bader's analysis of the density", "program": "our DFT code", "known_error": "In our tests on over 100 crystals, our DFT code's and VASP's mean charges of an element differed by 0.01 e in the median, and by about 0.3 e at most, in perchlorates, where our DFT code's match a calculation with all the electrons."}, "notes": ["A Bader charge is not an oxidation state: in a salt it's usually smaller, and in an alloy it also counts how the atoms share the space.", "Our own script averages the atoms' charges, and gives any maximum of the density on a bond between two like atoms of a non-metal or metalloid to those atoms.", "Electrons between the atoms, as in an electride, count as an atom's unless the density has a maximum there."], "values": {"mean_charges_e": {"Ca": 1.18, "Pd": -2.25, "Ag": -2.49}, "mean_basin_volumes_Å3": {"Ca": 19.8, "Pd": 44.3, "Ag": 58.1}}, "structure": {"cell": {"a": 9.466, "b": 13.82, "c": 6.685, "beta": 123.76}, "sites": [["Ca", "8f", 0.1218, 0.1764, 0.0951], ["Ca", "8f", 0.2049, 0.4398, 0.2736], ["Pd", "4e", 0, 0.0021, 0.25], ["Ag", "4e", 0, 0.6358, 0.25]], "relaxed_in": "r²SCAN", "starting_structure": "a guess, made by putting other elements into a known structure and scaling its cell"}, "ground_state": {"method": "r²SCAN", "program": "our DFT code", "energy_above_hull_meV_per_atom": 31, "magnetic_order": "none"}, "run_times": {"this_property": ["Our DFT code, r²SCAN single point with Bader charges (12 atoms, 240 k-points): 17 s on 16 vCPUs (Intel Xeon)."]}}